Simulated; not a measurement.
{"material": "amorphous Al₆₆Y₂₁Ta₁₃ oxide", "family": "silicate, aluminate and oxynitride glasses", "design": {"Al": 66, "Mg": 0, "Sr": 0, "La": 0, "Y": 21, "Sc": 0, "Ta": 13, "Ti": 0, "nitrogen": 0}, "nominal_atomic_percent": {"Al": 25.09, "Y": 7.99, "Ta": 4.94, "O": 61.98}, "method": "One small cell of this glass, which a learned potential quenched from the melt. r²SCAN in the DFT code relaxed the atoms without spin, in a cell whose volume the potential had set, and HSE06 was run on the result. A gap lies between a cell's highest filled and lowest empty levels at Γ, so tail and defect states count. The formation energy is from the elements' crystals and O₂ and N₂ molecules, with no correction. The quench is many orders of magnitude faster than any real melt's, and the glass has no hydrogen or pores, so a deposited film may be denser or lighter. This composition may crystallise or unmix when it is really melted.", "check_against_measurements": "None of these values has been checked against measurements.", "atoms_in_the_cell": {"Al": 20, "O": 49, "Ta": 4, "Y": 6}, "shows_crystalline_order": false, "formation_energy_ev_per_atom": -3.24, "r2scan_gap_ev": 4.274, "hse06_gap_ev": 5.444, "relaxation": {"converged": true, "steps": 6, "energy_change_ev": -0.102, "largest_force_left_ev_per_angstrom": 0.043}, "structure_from_the_learned_potential": {"cubic_cell_side_angstrom": 9.917, "positions_angstrom": {"Al": [[5.888, 1.086, 7.502], [1.718, 6.562, 5.632], [9.53, 6.731, 7.866], [7.955, 2.386, 2.032], [7.002, 9.431, 2.496], [0.29, 8.104, 0.527], [6.119, 5.363, 6.827], [7.987, 6.663, 2.165], [2.988, 4.208, 6.697], [5.593, 1.452, 0.271], [7.398, 8.689, 9.404], [9.435, 0.365, 4.143], [5.968, 4.162, 2.409], [0.915, 5.638, 2.431], [3.658, 3.032, 1.893], [4.603, 3.681, 4.651], [8.576, 1.827, 6.448], [9.642, 1.214, 9.579], [8.366, 4.566, 4.504], [1.624, 8.337, 3.228]], "O": [[2.903, 7.962, 5.686], [4.792, 2.012, 8.552], [1.066, 1.232, 4.296], [9.178, 9.431, 9.821], [1.41, 1.338, 9.871], [0.044, 4.493, 3.444], [1.705, 5.058, 0.975], [6.208, 5.146, 8.621], [3.543, 6.332, 9.406], [4.725, 7.186, 1.845], [0.029, 8.677, 3.822], [8.231, 0.817, 2.852], [9.776, 5.058, 8.525], [4.74, 4.341, 6.321], [9.038, 2.524, 0.687], [2.582, 5.963, 7.224], [3.234, 9.128, 3.415], [2.498, 3.642, 8.329], [2.198, 3.268, 2.786], [7.688, 5.013, 6.137], [9.255, 1.98, 8.051], [0.099, 6.968, 6.208], [4.874, 2.75, 3.186], [5.151, 5.141, 3.81], [3.447, 9.527, 9.004], [1.645, 8.559, 1.485], [9.656, 6.692, 1.573], [6.524, 8.572, 3.923], [7.484, 3.585, 3.249], [8.1, 7.701, 8.041], [6.565, 2.774, 0.941], [2.145, 1.029, 7.099], [1.708, 4.695, 5.487], [8.577, 0.243, 5.67], [3.817, 1.654, 0.84], [6.963, 2.323, 6.923], [6.663, 0.396, 8.993], [3.131, 2.796, 5.302], [9.293, 2.989, 5.267], [7.551, 8.181, 1.341], [0.907, 7.244, 9.011], [5.711, 6.993, 6.24], [6.895, 5.481, 1.405], [1.835, 6.603, 3.66], [4.95, 9.911, 6.519], [5.751, 7.778, 9.329], [8.045, 6.267, 3.861], [4.539, 4.425, 1.204], [5.751, 0.233, 1.567]], "Ta": [[5.27, 6.104, 0.315], [1.218, 3.175, 4.368], [2.856, 1.447, 8.74], [1.804, 5.377, 9.084]], "Y": [[7.976, 3.67, 8.869], [7.949, 7.815, 5.528], [4.714, 7.305, 4.119], [3.799, 9.108, 1.222], [4.132, 7.932, 7.599], [3.146, 0.425, 5.291]]}}, "structure_relaxed_by_dft": {"cubic_cell_side_angstrom": 9.917, "positions_angstrom": {"Al": [[5.875, 1.09, 7.506], [1.717, 6.566, 5.63], [9.539, 6.733, 7.866], [7.942, 2.38, 2.03], [7.005, 9.421, 2.497], [0.299, 8.101, 0.508], [6.128, 5.36, 6.827], [7.996, 6.66, 2.155], [3.001, 4.21, 6.699], [5.584, 1.45, 0.274], [7.407, 8.69, 9.395], [9.433, 0.383, 4.152], [5.971, 4.175, 2.392], [0.927, 5.632, 2.431], [3.671, 3.024, 1.896], [4.588, 3.702, 4.634], [8.564, 1.836, 6.446], [9.661, 1.221, 9.568], [8.369, 4.557, 4.509], [1.603, 8.344, 3.214]], "O": [[2.906, 7.964, 5.692], [4.781, 2.001, 8.567], [1.075, 1.242, 4.284], [9.194, 9.432, 9.799], [1.428, 1.334, 9.899], [0.054, 4.474, 3.439], [1.692, 5.05, 0.953], [6.19, 5.142, 8.614], [3.526, 6.36, 9.438], [4.763, 7.213, 1.852], [0.022, 8.692, 3.838], [8.228, 0.817, 2.854], [9.792, 5.058, 8.51], [4.739, 4.344, 6.299], [9.033, 2.52, 0.686], [2.611, 5.965, 7.231], [3.214, 9.127, 3.424], [2.481, 3.633, 8.324], [2.223, 3.32, 2.805], [7.689, 5.04, 6.124], [9.236, 2.001, 8.055], [0.099, 6.956, 6.205], [4.889, 2.753, 3.191], [5.174, 5.148, 3.803], [3.43, 9.502, 9.015], [1.638, 8.557, 1.478], [9.664, 6.677, 1.558], [6.542, 8.567, 3.934], [7.482, 3.587, 3.245], [8.109, 7.69, 8.042], [6.556, 2.78, 0.945], [2.099, 1.032, 7.12], [1.733, 4.707, 5.481], [8.575, 0.258, 5.672], [3.812, 1.642, 0.854], [6.946, 2.328, 6.914], [6.668, 0.395, 8.986], [3.127, 2.784, 5.31], [9.293, 2.999, 5.261], [7.574, 8.184, 1.342], [0.926, 7.239, 8.996], [5.703, 6.989, 6.24], [6.886, 5.492, 1.391], [1.819, 6.619, 3.655], [4.902, 0.002, 6.54], [5.762, 7.766, 9.32], [8.078, 6.259, 3.85], [4.529, 4.436, 1.211], [5.758, 0.217, 1.56]], "Ta": [[5.256, 6.13, 0.317], [1.227, 3.178, 4.373], [2.856, 1.394, 8.742], [1.806, 5.347, 9.069]], "Y": [[7.958, 3.666, 8.895], [7.964, 7.784, 5.519], [4.73, 7.309, 4.128], [3.787, 9.124, 1.247], [4.105, 7.888, 7.606], [3.119, 0.401, 5.314]]}}, "run_times": ["a learned potential's quench at 7 K/ps in LAMMPS, 4 melts to a run, 4 runs (399 to 400 atoms): 4,718 to 4,867 s each on 4 vCPUs (AMD EPYC).", "a learned potential's quench of 6 small cells in LAMMPS (79 atoms): 290 s on 4 vCPUs (AMD EPYC).", "r²SCAN relaxation, 6 runs (79 atoms): 18 to 55 s each on 16 vCPUs (AMD EPYC, Intel Xeon).", "r²SCAN single point, 6 runs (79 atoms): 7 to 10 s each on 16 vCPUs (AMD EPYC, Intel Xeon).", "HSE06 single point, 6 runs (79 atoms): 12 to 28 s each on 16 vCPUs (AMD EPYC, Intel Xeon)."]}